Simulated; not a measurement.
{"material": "Cmcm ScSi(001) on Ia-3 Gd₂O₃(110)", "family": "metals on semiconductors and insulators", "design": {"substrate": "Gd2O3", "film": "ScSi", "fit": 1}, "method": "One abrupt interface between two stoichiometric slabs in vacuum, at 0 K, with the film strained to the substrate. Indices are on the axes of each space group's standard setting. Each crystal was relaxed beforehand in r²SCAN+rVV10 in VASP. The learned potential PET-MAD ranked its faces and endings, and with D3 chose the arrangement, and but for magnetic metals and some other magnets set the film's thinning and inner displacements and each slab's far face, which DFT holds as they are. r²SCAN+rVV10 in our DFT code (PAW, 480 eV, dipole correction) relaxed up to 6 Å on each side of the interface, and the same atoms of each slab alone, for up to three pairs of endings. The values are those of the pair with the highest work of separation less the cost of its two cuts, which is the potential's less what the bare slabs gain in DFT. Band edges are those of the unstrained bulk crystals in HSE06, plus any spin–orbit shift from r²SCAN in VASP, lined up by the atoms' potentials in each slab's middle, and followed to the interface along any field there.", "check_against_measurements": {"summary": "The barriers were compared with published measurements on 249 pairs, whatever face was measured and with a pair's two barriers related by its measured gap, and were 0.45 eV off for electrons and 0.53 for holes (root mean square), with the largest misses on wide gaps. Their differences between two substrates under one metal beat predicting none, though for electrons only narrowly without the gaps of over 5 eV, but those between two metals on one substrate didn't: they were 0.44 eV off against 0.38, though 70% of those measured at 0.2 eV or more had the right sign. The works were compared with those of 62 pairs, mostly from liquid drops on ceramics or glass and then raised by 28% (the median by which the solid metals' calculated surface energies exceed their liquids' measured surface tensions), and were 0.76 J/m² too high on average, most of all on nitrides, SiC and diamond, and their differences were worse than predicting none (1.04 against 0.54 J/m²). The dipole is unchecked. Where two metals' barriers were calculated to differ by 0.65 eV or more, the measured difference was typically a third of that, so a ranking of metals is the calculation's, and may not hold in real contacts. The 25 electron barriers that were calculated at 0.6 eV or less, with 1.5 eV or more for holes, were 0.5 eV too low on average. About a fifth of the library was added after this comparison: most of its magnets, ordered alloys and semimetals, every crystal of over 24 atoms, and those with Pr, Nd or a noble gas. Eleven electron barriers with those metals, seven of them Cr's, were then 0.77 eV off, or 0.43 without Cr on BN, which was 2.2 eV too low. Three more were stopped unfinished.", "properties": {"electron barrier": {"bar": "missed, with an error in a change of substrate of 0.63 eV, against a bar of 0.40 and 1.31 for predicting no change", "least_change_taken_as_resolved": "0.65 eV"}, "hole barrier": {"bar": "missed, with an error in a change of substrate of 0.80 eV, against a bar of 0.40 and 1.71 for predicting no change", "least_change_taken_as_resolved": "0.8 eV"}}, "failed": {"a barrier's change between two metals on one substrate": "an error of 0.44 eV, against a bar of 0.40 and 0.38 for predicting no change", "work of separation": "an error in a change of 1.04 J/m², against a bar of 0.45 and 0.54 for predicting no change"}}, "known_limit": "Against measurements of liquid metals on crystals with a gap, this method's works of separation did worse than predicting no change. They are those of ideal, clean faces, and can be many times the measured ones, above all on diamond, SiC and nitrides. Where our DFT code holds a lanthanide's 4f shell in the core, it uses pslibrary's PAW files with an added f projector. That projector was set by agreement with VASP, so a repeat in VASP isn't wholly independent.", "warnings": ["The 4f electrons of Gd are held in the core, as for a trivalent atom, by pslibrary's PAW files with an added f projector that was set by agreement with VASP.", "Only those faces of Gd₂O₃ that have small cells were tried, so it may have one of lower energy.", "Nothing tests how far the two crystals would react in time, or whether this interface could be grown. Other faces, endings or oxygen contents can give very different values."], "caution": "Some of these results are doubtful; see the notes after them.", "substrate": {"formula": "Gd2O3", "space_group": "Ia-3", "lattice_lengths_A": [10.717, 10.717, 10.717], "face": "(110)", "cells_in_the_ending": 1, "outer_planes_before_relaxing": "GdO₃, Gd₃O₂ at 0.4 Å, O at 0.6 Å, Gd₃O₃ at 2.1 Å", "on_the_relaxed_bare_face": "each element's outermost atom lies at a depth of 0.0 Å for O and 0.2 Å for Gd", "hse06_gap_eV": 5.39, "r2scan_rvv10_gap_without_spin_orbit_coupling_eV": 4.34, "spin_orbit_coupling_included": true, "bare_ionisation_energy_eV": 5.9, "bare_electron_affinity_eV": 0.5}, "film": {"formula": "ScSi", "space_group": "Cmcm", "lattice_lengths_A": [3.986, 9.885, 3.663], "face": "(001)", "cells_in_the_ending": 1, "outer_planes_before_relaxing": "ScSi, ScSi at 1.8 Å", "on_the_relaxed_bare_face": "each element's outermost atom lies at a depth of 0.0 Å for Si and 0.1 Å for Sc", "note": "The lattice lengths are the unstrained crystal's, and the bare levels the strained film's.", "bare_work_function_eV": 3.76}, "fit": "8 cells of ScSi(001) on 2 of Gd₂O₃(110), with [1-10] along [001], in 162.4 Å² and 312 atoms; the film is strained by +3.9% and −0.8% in the plane and −0.5% along its normal", "values": {"electron_barrier_eV": 1.08, "hole_barrier_eV": 4.31, "work_of_separation_J_per_m2": 1.58, "shortest_distance_across_A": 1.99, "interface_dipole_eV": 2.17}, "standard_errors": {"electron_barrier_eV": 0.12, "hole_barrier_eV": 0.12, "interface_dipole_eV": 0.01}, "definitions": {"electron_barrier_eV": "The substrate's conduction edge less the Fermi level.", "hole_barrier_eV": "The Fermi level less the substrate's valence edge.", "work_of_separation_J_per_m2": "The energy to part the interface into two relaxed slabs, with the film still strained.", "shortest_distance_across_A": "The shortest distance between an atom of the substrate and one of the film.", "interface_dipole_eV": "How far joining raises the film's levels against the substrate's, from where a common vacuum level puts them.", "standard_errors": "Rough allowances for tied endings, a field in a slab, charge in r²SCAN's bands or a semimetal's gap on the k-mesh. They aren't statistical, and leave out the method's own error."}, "search": ["the learned potential PET-MAD, with D3's dispersion, relaxed 64 placings of 2 pairs of endings, and has a work of separation of 1.74 J/m² for this one", "Gd₂O₃ ends, before relaxing and in one cell of its face, in GdO₃, Gd₃O₂ at 0.4 Å, O at 0.6 Å, Gd₃O₃ at 2.1 Å", "ScSi ends, before relaxing and in one cell of its face, in ScSi, ScSi at 1.8 Å", "the potential has no spin, and was given Y in place of Gd"], "other_endings": ["in the same DFT with Gd₂O₃ ending in Gd₃O₃, GdO₃ at 0.4 Å, GdO₃ at 1.9 Å, Gd₃O₂ at 2.2 Å, which ranks 0.00 J/m² behind: electron barrier 1.32 eV, hole barrier 4.08 eV, dipole +2.14 eV and work of separation 1.57 J/m², with a bare ionisation energy of 5.69 eV for Gd₂O₃ and Sc–O nearest across (its joined cell's furthest atom, of O, moved 1.85 Å; less sure, for a rearranged joined cell)", "another pair of endings ties with the first, in this ranking or in the potential's alone, so its values could have come first"], "bonding": "shortest distance across 1.99 Å (Sc–O, the film's atom first); contacts within 1.17 times their covalent radii and 0.7 Å of both atoms' shortest: Sc–O 5.5 per nm² at 1.99–2.21 Å, Si–Gd 4.9 per nm² at 2.78–3.54 Å", "structure": {"cell_A": [[6.187, 8.75, 0.0], [-12.375, 8.75, 0.0], [0.0, 0.0, 44.8]], "symbols": "Gd O O O Gd Gd O O O Gd O Gd O O Gd Gd O O Gd O Gd O O O Gd Gd O O O Gd O Gd O O Gd Gd O O Gd O Gd O O O Gd Gd O O O Gd O Gd O O Gd Gd O O Gd O Gd O O O Gd Gd O O O Gd O Gd O O Gd Gd O O Gd O Gd O O O Gd Gd O O O Gd O Gd O O Gd Gd O O Gd O Gd O O O Gd Gd O O O Gd O Gd O O Gd Gd O O Gd O Gd O O O Gd Gd O O O Gd O Gd O O Gd Gd O O Gd O Gd O O O Gd Gd O O O Gd O Gd O O Gd Gd O O Gd O Gd O O O Gd Gd O O O Gd O Gd O O Gd Gd O O Gd O Gd O O O Gd Gd O O O Gd O Gd O O Gd Gd O O Gd O Sc Si Sc Si Sc Si Sc Si Sc Si Sc Si Sc Si Sc Si Sc Si Sc Si Sc Si Sc Si Sc Si Sc Si Sc Si Sc Si Sc Si Sc Si Sc Si Sc Si Sc Si Sc Si Sc Si Sc Si Sc Si Sc Si Sc Si Sc Si Sc Si Sc Si Sc Si Sc Si Sc Si Sc Si Sc Si Sc Si Sc Si Sc Si Sc Si Sc Si Sc Si Sc Si Sc Si Sc Si Sc Si Sc Si Sc Si Sc Si Sc Si Sc Si Sc Si Sc Si Sc Si Sc Si Sc Si Sc Si", "substrate_atoms": 200, "positions_from_the_learned_potential_A": [[1.77, 5.19, 7.31], [5.5, 8.12, 7.27], [-7.15, 9.62, 7.23], [-8.4, 13.95, 7.35], [-7.93, 11.72, 7.5], [-1.78, 7.34, 7.5], [-5.81, 12.05, 7.64], [2.1, 3.13, 7.58], [-0.42, 5.6, 7.46], [-4.99, 9.95, 7.66], [-0.76, 8.65, 8.83], [4.45, 6.7, 8.85], [2.08, 6.52, 8.97], [-0.49, 2.3, 9.13], [-1.51, 4.33, 9.09], [-7.76, 8.74, 9.15], [-5.69, 15.15, 9.26], [-8.32, 10.93, 9.5], [-10.67, 10.77, 9.43], [-5.51, 8.86, 9.5], [-1.33, 7.49, 10.86], [-5.69, 12.04, 10.9], [-8.27, 14.42, 10.87], [-0.48, 5.33, 10.99], [1.74, 5.74, 11.07], [-4.46, 10.14, 11.06], [2.07, 3.52, 11.13], [0.83, 7.92, 11.22], [-11.51, 9.54, 11.23], [-7.92, 12.19, 11.29], [3.95, 8.74, 12.58], [-4.83, 13.26, 12.66], [-2.35, 6.8, 12.68], [-8.54, 10.62, 12.81], [-7.73, 15.31, 12.9], [1.55, 2.19, 12.9], [-0.74, 2.5, 13.0], [2.35, 6.32, 13.13], [1.74, 8.61, 13.14], [-7.04, 13.13, 13.22], [-4.45, 9.71, 14.56], [2.24, 3.55, 14.63], [-0.86, 5.19, 14.64], [-11.36, 9.63, 14.72], [-1.74, 7.38, 14.8], [-7.93, 11.76, 14.8], [0.49, 7.81, 14.87], [5.18, 7.49, 14.95], [-6.68, 9.86, 14.96], [1.35, 5.61, 15.03], [-6.93, 13.05, 16.37], [1.35, 2.32, 16.45], [-4.1, 10.89, 16.47], [2.6, 6.7, 16.6], [-7.73, 8.75, 16.69], [-1.55, 4.38, 16.69], [-8.79, 10.8, 16.79], [-2.08, 6.61, 16.92], [-7.54, 15.18, 16.93], [0.74, 4.45, 17.01], [-7.54, 11.89, 18.35], [0.49, 7.64, 18.42], [-11.36, 10.02, 18.43], [-6.68, 9.69, 18.51], [-4.45, 10.12, 18.59], [1.74, 5.74, 18.59], [5.18, 7.87, 18.66], [-5.33, 12.31, 18.74], [-8.43, 13.95, 18.75], [-1.74, 7.79, 18.82], [0.79, 4.32, 20.08], [-7.92, 8.88, 20.17], [-8.59, 11.12, 20.16], [-5.42, 15.07, 20.47], [1.53, 2.18, 20.41], [4.63, 6.57, 20.41], [2.37, 6.9, 20.48], [-3.75, 10.76, 20.65], [-1.37, 4.2, 20.65], [-10.14, 8.76, 20.88], [1.68, 5.3, 21.99], [5.38, 7.84, 22.41], [-6.95, 9.6, 22.06], [-8.34, 13.97, 22.09], [-7.82, 11.83, 22.15], [-1.76, 7.42, 22.23], [-5.57, 12.18, 22.33], [2.07, 3.1, 22.37], [-0.56, 5.53, 22.35], [-4.79, 10.01, 22.44], [-0.76, 8.79, 23.56], [4.21, 6.51, 23.9], [2.05, 6.66, 23.56], [0.38, 3.84, 24.75], [-4.55, 13.05, 24.14], [-7.61, 8.95, 24.1], [-6.46, 13.98, 24.62], [-8.26, 11.03, 24.05], [-10.35, 11.13, 24.36], [-5.41, 8.91, 24.3], [-1.32, 13.94, 7.31], [-3.78, 8.12, 7.27], [2.13, 9.62, 7.23], [-5.31, 5.2, 7.35], [1.35, 11.72, 7.5], [-4.88, 16.09, 7.5], [-2.71, 3.3, 7.64], [-1.0, 11.88, 7.58], [-3.51, 14.35, 7.46], [4.29, 9.95, 7.66], [-10.04, 8.65, 8.83], [-4.83, 6.7, 8.85], [-7.2, 6.52, 8.97], [-3.58, 11.05, 9.13], [-4.6, 13.08, 9.09], [1.52, 8.74, 9.15], [-2.59, 6.4, 9.26], [0.96, 10.93, 9.5], [-1.39, 10.77, 9.43], [3.77, 8.86, 9.5], [-4.43, 16.24, 10.86], [-2.6, 3.29, 10.9], [-5.17, 5.67, 10.87], [-3.57, 14.08, 10.99], [-7.54, 5.74, 11.07], [-1.36, 1.39, 11.06], [-1.02, 12.27, 11.13], [-8.45, 7.92, 11.22], [-2.23, 9.54, 11.23], [-4.82, 3.44, 11.29], [-5.33, 8.74, 12.58], [-1.74, 4.51, 12.66], [-5.45, 15.55, 12.68], [0.74, 10.62, 12.81], [-4.64, 6.56, 12.9], [-1.55, 10.94, 12.9], [-3.83, 11.25, 13.0], [-6.93, 6.32, 13.13], [-7.54, 8.61, 13.14], [-3.95, 4.38, 13.22], [-1.35, 0.96, 14.56], [-0.86, 12.3, 14.63], [-3.95, 13.94, 14.64], [-2.08, 9.63, 14.72], [-4.83, 16.13, 14.8], [1.35, 11.76, 14.8], [-8.79, 7.81, 14.87], [-4.1, 7.49, 14.95], [2.6, 9.86, 14.96], [-7.93, 5.61, 15.03], [-3.83, 4.3, 16.37], [-1.74, 11.07, 16.45], [-1.01, 2.14, 16.47], [-6.68, 6.7, 16.6], [1.55, 8.75, 16.69], [-4.64, 13.13, 16.69], [0.49, 10.8, 16.79], [-5.18, 15.36, 16.92], [-4.45, 6.43, 16.93], [-2.35, 13.2, 17.01], [-4.45, 3.14, 18.35], [-8.79, 7.64, 18.42], [-2.08, 10.02, 18.43], [2.6, 9.69, 18.51], [-1.35, 1.37, 18.59], [-7.54, 5.74, 18.59], [-4.1, 7.87, 18.66], [-2.24, 3.56, 18.74], [-5.33, 5.2, 18.75], [-11.02, 7.79, 18.82], [-2.22, 13.19, 20.21], [1.34, 8.88, 20.16], [0.76, 11.2, 20.27], [-2.4, 6.21, 20.34], [-1.51, 10.97, 20.37], [-4.65, 6.55, 20.4], [-6.93, 6.88, 20.6], [-0.77, 1.86, 20.8], [-4.4, 13.05, 20.63], [-0.88, 8.78, 20.7], [-7.52, 5.37, 22.17], [-3.96, 7.92, 22.13], [2.28, 9.61, 22.14], [-5.18, 5.26, 22.3], [1.36, 11.8, 22.36], [-4.79, 16.24, 22.39], [-2.51, 3.32, 22.56], [-1.02, 11.9, 22.46], [-3.6, 14.34, 22.63], [4.35, 9.84, 22.64], [-9.94, 8.81, 24.26], [-4.79, 6.81, 23.91], [-7.15, 6.54, 24.21], [-3.71, 10.95, 24.26], [-1.52, 4.56, 24.05], [1.38, 8.62, 23.97], [-2.57, 6.52, 24.34], [0.92, 11.01, 24.42], [-1.4, 10.68, 24.21], [3.61, 8.65, 24.64], [-6.75, 13.47, 37.43], [-4.12, 15.11, 37.57], [-5.95, 16.32, 35.71], [4.02, 6.05, 35.66], [-6.68, 13.51, 33.84], [-4.29, 15.02, 33.84], [-5.97, 16.31, 32.04], [4.0, 6.04, 32.04], [-6.68, 13.49, 30.22], [-4.28, 15.0, 30.22], [-5.99, 16.31, 28.41], [4.02, 6.07, 28.42], [-6.81, 13.5, 26.54], [-4.26, 14.89, 26.62], [0.21, 3.63, 37.43], [2.84, 5.27, 37.57], [1.01, 6.48, 35.71], [-1.4, 4.96, 35.66], [0.28, 3.67, 33.84], [2.67, 5.18, 33.84], [0.99, 6.46, 32.04], [-1.41, 4.95, 32.04], [0.29, 3.66, 30.23], [2.67, 5.17, 30.22], [1.01, 6.49, 28.4], [-1.44, 5.02, 28.43], [0.21, 3.7, 26.72], [2.8, 5.36, 26.53], [-9.84, 9.1, 37.43], [-7.22, 10.74, 37.57], [-9.05, 11.95, 35.71], [0.92, 1.68, 35.66], [-9.78, 9.14, 33.84], [-7.39, 10.64, 33.84], [-9.07, 11.93, 32.04], [0.91, 1.67, 32.04], [-9.77, 9.1, 30.21], [-7.39, 10.64, 30.21], [-9.04, 11.94, 28.33], [0.98, 1.64, 28.38], [-10.09, 8.74, 26.35], [-7.29, 10.75, 26.51], [3.3, 8.0, 37.43], [-0.26, 0.89, 37.57], [-2.08, 2.1, 35.71], [1.69, 9.33, 35.66], [3.37, 8.04, 33.84], [-0.43, 0.8, 33.84], [-2.11, 2.09, 32.04], [1.68, 9.32, 32.04], [3.37, 8.05, 30.25], [-0.4, 0.8, 30.23], [-2.06, 2.09, 28.44], [1.69, 9.39, 28.44], [3.36, 8.2, 26.61], [-0.3, 0.89, 26.52], [-2.11, 6.91, 37.43], [0.52, 8.55, 37.57], [-1.31, 9.76, 35.71], [-3.72, 8.24, 35.66], [-2.04, 6.95, 33.84], [0.35, 8.46, 33.84], [-1.33, 9.74, 32.04], [-3.73, 8.23, 32.04], [-2.06, 6.99, 30.25], [0.34, 8.49, 30.22], [-1.37, 9.83, 28.33], [-3.74, 8.29, 28.36], [-2.32, 6.86, 26.39], [0.39, 8.53, 26.68], [0.98, 11.29, 37.43], [-2.58, 4.18, 37.57], [-4.4, 5.38, 35.71], [-0.63, 12.61, 35.66], [1.05, 11.32, 33.84], [-2.75, 4.08, 33.84], [-4.43, 5.37, 32.04], [-0.64, 12.61, 32.04], [1.05, 11.34, 30.27], [-2.73, 4.08, 30.26], [-4.39, 5.34, 28.51], [-0.58, 12.68, 28.43], [1.01, 11.28, 26.42], [-2.7, 4.09, 26.68], [-4.43, 10.19, 37.43], [-1.8, 11.83, 37.57], [-3.63, 13.04, 35.71], [-6.04, 11.52, 35.66], [-4.36, 10.23, 33.84], [-1.97, 11.74, 33.84], [-3.65, 13.02, 32.04], [-6.05, 11.51, 32.04], [-4.35, 10.23, 30.26], [-1.96, 11.75, 30.22], [-3.66, 12.95, 28.4], [-6.03, 11.43, 28.39], [-4.7, 9.91, 25.93], [-1.82, 12.0, 26.61], [-7.52, 5.82, 37.43], [-4.9, 7.46, 37.57], [-6.72, 8.67, 35.71], [-9.13, 7.15, 35.66], [-7.46, 5.86, 33.84], [-5.07, 7.36, 33.84], [-6.75, 8.65, 32.04], [-9.15, 7.14, 32.04], [-7.45, 5.87, 30.26], [-5.06, 7.4, 30.22], [-6.81, 8.65, 28.36], [-9.13, 7.05, 28.36], [-7.58, 5.94, 26.17], [-5.08, 7.23, 26.77]], "relaxed_positions_A": [[1.77, 5.19, 7.31], [5.5, 8.12, 7.27], [-7.15, 9.62, 7.23], [-8.4, 13.95, 7.35], [-7.93, 11.72, 7.5], [-1.78, 7.34, 7.5], [-5.81, 12.05, 7.64], [2.1, 3.13, 7.58], [-0.42, 5.6, 7.46], [-4.99, 9.95, 7.66], [-0.76, 8.65, 8.83], [4.45, 6.7, 8.85], [2.08, 6.52, 8.97], [-0.49, 2.3, 9.13], [-1.51, 4.33, 9.09], [-7.76, 8.74, 9.15], [-5.69, 15.15, 9.26], [-8.32, 10.93, 9.5], [-10.67, 10.77, 9.43], [-5.51, 8.86, 9.5], [-1.33, 7.49, 10.86], [-5.69, 12.04, 10.9], [-8.27, 14.42, 10.87], [-0.48, 5.33, 10.99], [1.74, 5.74, 11.07], [-4.46, 10.14, 11.06], [2.07, 3.52, 11.13], [0.83, 7.92, 11.22], [-11.51, 9.54, 11.23], [-7.92, 12.19, 11.29], [3.95, 8.74, 12.58], [-4.83, 13.26, 12.66], [-2.35, 6.8, 12.68], [-8.54, 10.62, 12.81], [-7.73, 15.31, 12.9], [1.55, 2.19, 12.9], [-0.74, 2.5, 13.0], [2.35, 6.32, 13.13], [1.74, 8.61, 13.14], [-7.04, 13.13, 13.22], [-4.45, 9.71, 14.56], [2.24, 3.55, 14.63], [-0.86, 5.19, 14.64], [-11.36, 9.63, 14.72], [-1.74, 7.38, 14.8], [-7.93, 11.76, 14.8], [0.49, 7.81, 14.87], [5.18, 7.49, 14.95], [-6.68, 9.86, 14.96], [1.35, 5.61, 15.03], [-6.93, 13.05, 16.37], [1.35, 2.32, 16.45], [-4.1, 10.89, 16.47], [2.6, 6.7, 16.6], [-7.73, 8.75, 16.69], [-1.55, 4.38, 16.69], [-8.79, 10.8, 16.79], [-2.08, 6.61, 16.92], [-7.54, 15.18, 16.93], [0.74, 4.45, 17.01], [-7.54, 11.89, 18.35], [0.49, 7.64, 18.42], [-11.36, 10.02, 18.43], [-6.68, 9.69, 18.51], [-4.45, 10.12, 18.59], [1.74, 5.74, 18.59], [5.18, 7.87, 18.66], [-5.33, 12.31, 18.74], [-8.43, 13.95, 18.75], [-1.74, 7.79, 18.82], [0.77, 4.31, 20.08], [-7.92, 8.88, 20.24], [-8.58, 11.12, 20.18], [-5.43, 15.08, 20.47], [1.52, 2.17, 20.48], [4.64, 6.61, 20.5], [2.36, 6.89, 20.51], [-3.76, 10.75, 20.66], [-1.39, 4.17, 20.72], [-10.13, 8.74, 20.9], [1.68, 5.3, 22.05], [5.39, 7.84, 22.46], [-6.96, 9.56, 22.14], [-8.33, 13.99, 22.15], [-7.79, 11.84, 22.22], [-1.76, 7.42, 22.3], [-5.53, 12.19, 22.41], [2.06, 3.08, 22.45], [-0.56, 5.54, 22.38], [-4.79, 10.01, 22.54], [-0.7, 8.86, 23.49], [4.24, 6.51, 24.03], [2.06, 6.62, 23.66], [0.37, 3.87, 24.86], [-4.49, 13.06, 24.31], [-7.61, 8.94, 24.28], [-6.45, 13.93, 24.72], [-8.2, 11.08, 24.13], [-10.3, 11.2, 24.53], [-5.4, 8.91, 24.4], [-1.32, 13.94, 7.31], [-3.78, 8.12, 7.27], [2.13, 9.62, 7.23], [-5.31, 5.2, 7.35], [1.35, 11.72, 7.5], [-4.88, 16.09, 7.5], [-2.71, 3.3, 7.64], [-1.0, 11.88, 7.58], [-3.51, 14.35, 7.46], [4.29, 9.95, 7.66], [-10.04, 8.65, 8.83], [-4.83, 6.7, 8.85], [-7.2, 6.52, 8.97], [-3.58, 11.05, 9.13], [-4.6, 13.08, 9.09], [1.52, 8.74, 9.15], [-2.59, 6.4, 9.26], [0.96, 10.93, 9.5], [-1.39, 10.77, 9.43], [3.77, 8.86, 9.5], [-4.43, 16.24, 10.86], [-2.6, 3.29, 10.9], [-5.17, 5.67, 10.87], [-3.57, 14.08, 10.99], [-7.54, 5.74, 11.07], [-1.36, 1.39, 11.06], [-1.02, 12.27, 11.13], [-8.45, 7.92, 11.22], [-2.23, 9.54, 11.23], [-4.82, 3.44, 11.29], [-5.33, 8.74, 12.58], [-1.74, 4.51, 12.66], [-5.45, 15.55, 12.68], [0.74, 10.62, 12.81], [-4.64, 6.56, 12.9], [-1.55, 10.94, 12.9], [-3.83, 11.25, 13.0], [-6.93, 6.32, 13.13], [-7.54, 8.61, 13.14], [-3.95, 4.38, 13.22], [-1.35, 0.96, 14.56], [-0.86, 12.3, 14.63], [-3.95, 13.94, 14.64], [-2.08, 9.63, 14.72], [-4.83, 16.13, 14.8], [1.35, 11.76, 14.8], [-8.79, 7.81, 14.87], [-4.1, 7.49, 14.95], [2.6, 9.86, 14.96], [-7.93, 5.61, 15.03], [-3.83, 4.3, 16.37], [-1.74, 11.07, 16.45], [-1.01, 2.14, 16.47], [-6.68, 6.7, 16.6], [1.55, 8.75, 16.69], [-4.64, 13.13, 16.69], [0.49, 10.8, 16.79], [-5.18, 15.36, 16.92], [-4.45, 6.43, 16.93], [-2.35, 13.2, 17.01], [-4.45, 3.14, 18.35], [-8.79, 7.64, 18.42], [-2.08, 10.02, 18.43], [2.6, 9.69, 18.51], [-1.35, 1.37, 18.59], [-7.54, 5.74, 18.59], [-4.1, 7.87, 18.66], [-2.24, 3.56, 18.74], [-5.33, 5.2, 18.75], [-11.02, 7.79, 18.82], [-2.21, 13.18, 20.23], [1.35, 8.89, 20.23], [0.79, 11.2, 20.3], [-2.4, 6.2, 20.34], [-1.51, 10.97, 20.45], [-4.65, 6.55, 20.48], [-6.94, 6.86, 20.62], [-0.79, 1.84, 20.81], [-4.4, 13.06, 20.7], [-0.87, 8.77, 20.7], [-7.51, 5.38, 22.27], [-3.97, 7.91, 22.19], [2.33, 9.6, 22.21], [-5.16, 5.26, 22.36], [1.37, 11.78, 22.47], [-4.75, 16.28, 22.53], [-2.49, 3.33, 22.63], [-1.03, 11.9, 22.54], [-3.6, 14.34, 22.67], [4.38, 9.86, 22.82], [-10.0, 8.87, 24.31], [-4.78, 6.81, 24.07], [-7.14, 6.51, 24.32], [-3.7, 10.92, 24.35], [-1.52, 4.6, 24.17], [1.4, 8.62, 24.1], [-2.51, 6.6, 24.45], [0.94, 11.06, 24.54], [-1.4, 10.68, 24.36], [3.64, 8.65, 24.72], [-6.75, 13.51, 37.61], [-4.12, 15.15, 37.75], [-5.95, 16.35, 35.89], [4.02, 6.08, 35.84], [-6.68, 13.54, 34.02], [-4.29, 15.05, 34.02], [-5.97, 16.34, 32.22], [4.0, 6.08, 32.22], [-6.7, 13.49, 30.36], [-4.3, 15.01, 30.37], [-5.99, 16.33, 28.55], [4.0, 6.08, 28.53], [-6.83, 13.48, 26.63], [-4.28, 14.9, 26.73], [0.21, 3.66, 37.61], [2.84, 5.3, 37.75], [1.01, 6.51, 35.89], [-1.4, 4.99, 35.84], [0.28, 3.7, 34.02], [2.67, 5.21, 34.02], [0.99, 6.49, 32.22], [-1.41, 4.98, 32.22], [0.27, 3.67, 30.36], [2.65, 5.17, 30.37], [1.01, 6.52, 28.55], [-1.46, 5.04, 28.57], [0.2, 3.75, 26.85], [2.79, 5.36, 26.64], [-9.84, 9.13, 37.61], [-7.22, 10.77, 37.75], [-9.04, 11.98, 35.89], [0.92, 1.71, 35.84], [-9.78, 9.17, 34.02], [-7.38, 10.68, 34.02], [-9.06, 11.96, 32.22], [0.91, 1.7, 32.22], [-9.79, 9.12, 30.36], [-7.4, 10.65, 30.36], [-9.06, 11.95, 28.47], [0.96, 1.66, 28.5], [-10.17, 8.73, 26.43], [-7.31, 10.71, 26.66], [3.31, 8.04, 37.61], [-0.26, 0.93, 37.75], [-2.08, 2.13, 35.89], [1.7, 9.36, 35.84], [3.37, 8.08, 34.02], [-0.42, 0.83, 34.02], [-2.1, 2.12, 32.22], [1.68, 9.36, 32.22], [3.35, 8.06, 30.38], [-0.43, 0.81, 30.39], [-2.07, 2.13, 28.58], [1.66, 9.4, 28.55], [3.38, 8.23, 26.73], [-0.32, 0.93, 26.65], [-2.11, 6.94, 37.61], [0.52, 8.58, 37.75], [-1.31, 9.79, 35.89], [-3.72, 8.27, 35.84], [-2.04, 6.98, 34.02], [0.35, 8.49, 34.02], [-1.33, 9.77, 32.22], [-3.73, 8.26, 32.22], [-2.08, 7.0, 30.4], [0.32, 8.5, 30.38], [-1.37, 9.84, 28.46], [-3.75, 8.31, 28.49], [-2.3, 6.91, 26.51], [0.35, 8.54, 26.78], [0.99, 11.32, 37.61], [-2.58, 4.21, 37.75], [-4.4, 5.42, 35.89], [-0.62, 12.65, 35.84], [1.05, 11.36, 34.02], [-2.74, 4.11, 34.02], [-4.42, 5.4, 32.22], [-0.64, 12.64, 32.22], [1.02, 11.35, 30.39], [-2.75, 4.09, 30.43], [-4.39, 5.37, 28.65], [-0.6, 12.7, 28.55], [1.04, 11.32, 26.55], [-2.71, 4.11, 26.79], [-4.43, 10.22, 37.61], [-1.8, 11.86, 37.75], [-3.63, 13.07, 35.89], [-6.04, 11.55, 35.84], [-4.36, 10.26, 34.02], [-1.97, 11.77, 34.02], [-3.65, 13.06, 32.22], [-6.05, 11.54, 32.22], [-4.39, 10.24, 30.4], [-1.97, 11.76, 30.37], [-3.67, 13.0, 28.55], [-6.04, 11.44, 28.5], [-4.68, 9.91, 26.05], [-1.87, 12.03, 26.74], [-7.52, 5.85, 37.61], [-4.9, 7.49, 37.75], [-6.72, 8.7, 35.89], [-9.13, 7.18, 35.84], [-7.46, 5.89, 34.02], [-5.06, 7.4, 34.02], [-6.74, 8.68, 32.22], [-9.14, 7.17, 32.22], [-7.48, 5.89, 30.4], [-5.06, 7.41, 30.38], [-6.79, 8.66, 28.52], [-9.15, 7.09, 28.46], [-7.57, 5.96, 26.3], [-5.08, 7.26, 26.9]], "largest_force_eV_per_A": 0.067}, "notes_on_the_results": {"warnings": ["The joined cell has rearranged, moving an atom of O in Gd₂O₃ by 1.9 Å, and another search could end elsewhere."]}, "run_times": ["structure search with the learned potential PET-MAD and D3 (312 atoms): 975 s on 16 vCPUs (AMD EPYC).", "r²SCAN+rVV10 potentials and edges of a bulk crystal in our DFT code (40 atoms): 15 s on 16 vCPUs (AMD EPYC).", "HSE06 band edges of a bulk crystal in our DFT code (40 atoms): 206 s on 60 vCPUs (AMD EPYC).", "r²SCAN+rVV10 relaxation of a slab in our DFT code, 4 runs (312 atoms): 3,395 to 13,971 s each on 60 vCPUs (Intel Xeon).", "r²SCAN+rVV10 single point of a slab in our DFT code, 2 runs (312 atoms): 2,539 to 8,097 s each on 60 vCPUs (Intel Xeon).", "r²SCAN+rVV10 relaxation of a slab in our DFT code, 2 runs (200 atoms): 1,156 to 1,164 s each on 16 vCPUs (AMD EPYC).", "r²SCAN+rVV10 single point of a slab in our DFT code, 2 runs (200 atoms): 1,483 to 1,684 s each on 16 vCPUs (Intel Xeon).", "r²SCAN+rVV10 relaxation of a slab in our DFT code (112 atoms): 125 s on 16 vCPUs (AMD EPYC).", "r²SCAN+rVV10 single point of a slab in our DFT code (112 atoms): 110 s on 16 vCPUs (Intel Xeon)."]}